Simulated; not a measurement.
{"formula": "Na4Zr5O12", "space_group": "P-3m1", "property": "effective masses", "method": {"name": "r²SCAN without spin–orbit coupling or phonons, as the bare bands' conductivity masses, averaged over each edge's carriers at 300 K", "program": "The DFT code and BoltzTraP2 26.3.1", "known_error": "In our tests against HSE06 with spin–orbit coupling, r²SCAN's mean masses were 8% off for the electrons of 12 semiconductors and 13% off for the holes of nine, which were mostly too light."}, "notes": ["A carrier's mass is the harmonic mean over directions.", "The distance to the next band is the least at one k-point, among the states within 0.1 eV of the edge.", "The remaining notes are on the crystal's structure and ground state.", "The gap in r²SCAN is typically 20 to 30% too narrow, by our tests."], "structure": {"cell": {"a": 5.751, "c": 10.46}, "sites": [["Na", "2c", 0, 0, 0.2895], ["Na", "2d", "1/3", "2/3", 0.0817], ["Zr", "1a", 0, 0, 0], ["Zr", "2d", "1/3", "2/3", 0.4738], ["Zr", "2d", "1/3", "2/3", 0.7782], ["O", "6i", 0.165, 0.835, 0.8783], ["O", "6i", 0.4899, 0.5101, 0.6232]], "relaxed_in": "r²SCAN", "starting_structure": "a guess, made by putting other elements into another crystal's structure, and relaxing or resizing it with learned potentials"}, "values": {"electron_mass_mₑ": 0.8, "electron_masses_by_direction_mₑ": {"in the ab plane": 0.68, "along c": 1.3}, "electron_density_of_states_mass_mₑ": 0.78, "effective_density_of_conduction_states_at_300_K_per_cm3": 1.7e+19, "conduction_bottom_at": "Γ", "distance_to_the_next_conduction_band_eV": 1.32, "hole_mass_mₑ": 2.4, "hole_masses_by_direction_mₑ": {"in the ab plane": 1.6, "along c": 36}, "hole_density_of_states_mass_mₑ": 2.6, "effective_density_of_valence_states_at_300_K_per_cm3": 1.1e+20, "valence_top_at": "Γ", "distance_to_the_next_valence_band_eV": 0.16}, "ground_state": {"method": "r²SCAN", "program": "dft", "energy_above_hull_meV_per_atom": 91, "magnetic_order": "none"}, "run_times": {"this_property": ["r²SCAN single point with band energies (21 atoms, 36 k-points, bands at 28 k-points): 14 s on 4 vCPUs (AMD EPYC).", "r²SCAN single point with band energies, 4 runs (21 atoms, 36 k-points): from 6 s (bands at 36 k-points) to 42 s (bands at 320 k-points) on 16 vCPUs, summing to 79 s.", "BoltzTraP2, band interpolation and Boltzmann transport (21 atoms, 5 bands, 185 irreducible k-points): 4 s on 4 vCPUs (Intel Xeon).", "Together these used 22 vCPU-minutes."]}}